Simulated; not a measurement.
{"material": "Pnma MoO₃(100) on Fm-3m PbS(100)", "family": "junctions of semiconductors and insulators", "design": {"substrate": "PbS", "film": "MoO3", "fit": 1}, "method": "One abrupt interface between two stoichiometric slabs in vacuum, at 0 K, with the film strained to the substrate. Indices are on the axes of each space group's standard setting. Each crystal was relaxed beforehand in r²SCAN+rVV10 in VASP. The learned potential PET-MAD ranked its faces and endings, and with D3 chose the arrangement, and but for magnetic metals and some other magnets set the film's thinning and inner displacements and each slab's far face, which DFT holds as they are. r²SCAN+rVV10 in our DFT code (PAW, 480 eV, dipole correction) relaxed up to 6 Å on each side of the interface, and the same atoms of each slab alone, for up to three pairs of endings. The values are those of the pair with the highest work of separation less the cost of its two cuts, which is the potential's less what the bare slabs gain in DFT. Band edges are those of the unstrained bulk crystals in HSE06, plus any spin–orbit shift, lined up by the atoms' potentials in each slab's middle, and followed to the interface along any field there. The spin–orbit shifts of PbS are HSE06's own, on that build. They're how far the whole zone's edges move, against the mean potential, when the coupling is turned on. The spin–orbit shifts of MoO₃ are from r²SCAN in VASP.", "check_against_measurements": {"summary": "The valence offsets were compared with published measurements on 103 pairs, whatever face was measured, and the conduction offsets on 40, many of them derived from measured gaps. They were 0.91 and 0.93 eV off (root mean square). Half of the valence offsets were within 0.38 eV, but 19 missed by over 1 eV, and the worst by 3.9 eV. Sorted afterwards, those with a face that is said to be made neutral by a partly filled plane, or with a warning of a field, did no better than predicting no change, and those with a gap of over 6 eV were about 1.2 eV off. The work and the dipole are unchecked. About a fifth of the library was added after this comparison: most of its magnets, ordered alloys and semimetals, every crystal of over 24 atoms, and those with Pr, Nd or a noble gas.", "properties": {"valence offset": {"bar": "missed, with a mean error in a change of 0.92 eV, against a bar of 0.35 and 1.76 for predicting no change", "least_change_taken_as_resolved": "0.95 eV"}, "conduction offset": {"bar": "missed, with a mean error in a change of 0.70 eV, against a bar of 0.35 and 1.42 for predicting no change", "least_change_taken_as_resolved": "0.95 eV"}}}, "known_limit": "Our DFT code often warns that a k-mesh, which is shifted off Γ, lacks the crystal's symmetry. For 107 bulk crystals with that warning, the HSE06 gaps were within 0.1 eV of VASP's. Its effect on the slabs is untested.", "warnings": ["Nothing tests how far the two crystals would react in time, or whether this interface could be grown. Other faces, endings or oxygen contents can give very different values."], "caution": "Some of these results are doubtful; see the notes after them.", "substrate": {"formula": "PbS", "space_group": "Fm-3m", "lattice_lengths_A": [5.944, 5.944, 5.944], "face": "(100)", "cells_in_the_ending": 1, "outer_planes_before_relaxing": "PbS, PbS at 3.0 Å", "on_the_relaxed_bare_face": "each element's outermost atom lies at a depth of 0.0 Å for Pb and 0.0 Å for S", "hse06_gap_eV": 0.3, "r2scan_rvv10_gap_without_spin_orbit_coupling_eV": 0.59, "spin_orbit_coupling_included": true, "bare_ionisation_energy_eV": 4.4, "bare_electron_affinity_eV": 4.1}, "film": {"formula": "MoO3", "space_group": "Pnma", "lattice_lengths_A": [13.616, 3.687, 3.901], "face": "(100)", "cells_in_the_ending": 1, "outer_planes_before_relaxing": "O, MoO at 1.8 Å, O at 2.2 Å", "on_the_relaxed_bare_face": "each element's outermost atom lies at a depth of 0.0 Å for O and 1.7 Å for Mo", "note": "The lattice lengths are the unstrained crystal's, and the bare levels the strained film's.", "hse06_gap_eV": 3.2, "r2scan_rvv10_gap_without_spin_orbit_coupling_eV": 2.25, "spin_orbit_coupling_included": true, "bare_ionisation_energy_eV": 9.45, "bare_electron_affinity_eV": 6.25}, "fit": "5 cells of MoO₃(100) on 4 of PbS(100), with [012] along [011], in 70.7 Å² and 184 atoms; the film is strained by +2.0% and −3.6% in the plane and +0.5% along its normal", "values": {"valence_offset_eV": -2.64, "conduction_offset_eV": 0.27, "work_of_separation_J_per_m2": 0.46, "shortest_distance_across_A": 2.62, "interface_dipole_eV": 2.41, "alignment": "straddling (type I), with the lower conduction edge in PbS and the higher valence edge in PbS"}, "standard_errors": {}, "definitions": {"valence_offset_eV": "The film's valence edge less the substrate's.", "conduction_offset_eV": "The film's conduction edge less the substrate's.", "work_of_separation_J_per_m2": "The energy to part the interface into two relaxed slabs, with the film still strained.", "shortest_distance_across_A": "The shortest distance between an atom of the substrate and one of the film.", "interface_dipole_eV": "How far joining raises the film's levels against the substrate's, from where a common vacuum level puts them."}, "search": ["the learned potential PET-MAD, with D3's dispersion, relaxed 32 placings, and has a work of separation of 0.53 J/m² for this one", "PbS ends, before relaxing and in one cell of its face, in PbS, PbS at 3.0 Å", "MoO₃ ends, before relaxing and in one cell of its face, in O, MoO at 1.8 Å, O at 2.2 Å"], "other_endings": [], "bonding": "shortest distance across 2.62 Å (O–Pb, the film's atom first); contacts within 1.17 times their covalent radii and 0.7 Å of both atoms' shortest: none", "structure": {"cell_A": [[8.407, 0.0, 0.0], [0.0, 8.407, 0.0], [0.0, 0.0, 57.6]], "symbols": "Pb S Pb S Pb S Pb S Pb S Pb S Pb S Pb S Pb S Pb S Pb S Pb S Pb S Pb S Pb S Pb S Pb S Pb S Pb S Pb S Pb S Pb S Pb S Pb S Pb S Pb S Pb S Pb S Pb S Pb S Pb S Pb S O Mo O O O O Mo O O Mo O O O O Mo O O Mo O O O O Mo O O Mo O O O O Mo O O Mo O O O O Mo O O Mo O O O O Mo O O Mo O O O O Mo O O Mo O O O O Mo O O Mo O O O O Mo O O Mo O O O O Mo O O Mo O O O O Mo O O Mo O O O O Mo O O Mo O O O O Mo O O Mo O O O O Mo O O Mo O O O O Mo O", "substrate_atoms": 64, "positions_from_the_learned_potential_A": [[2.11, 2.1, 7.14], [0.01, 0.01, 7.19], [0.0, 8.4, 9.96], [2.11, 2.1, 9.92], [2.1, 2.1, 13.07], [0.0, 0.0, 13.07], [0.0, 0.0, 16.04], [2.1, 2.1, 16.04], [2.1, 2.1, 19.01], [0.0, 0.0, 19.01], [0.0, 0.0, 21.99], [2.1, 2.1, 21.99], [2.09, 2.1, 25.11], [8.39, 0.02, 25.08], [0.01, 8.36, 28.07], [2.11, 2.09, 27.8], [2.11, 6.31, 7.14], [0.01, 4.21, 7.19], [0.0, 4.2, 9.96], [2.11, 6.3, 9.92], [2.1, 6.3, 13.07], [0.0, 4.2, 13.07], [0.0, 4.2, 16.04], [2.1, 6.3, 16.04], [2.1, 6.3, 19.01], [0.0, 4.2, 19.01], [0.0, 4.2, 21.99], [2.1, 6.3, 21.99], [2.09, 6.31, 25.1], [8.4, 4.21, 25.15], [0.01, 4.18, 28.04], [2.08, 6.35, 27.8], [6.31, 2.1, 7.14], [4.21, 0.01, 7.19], [4.21, 8.4, 9.96], [6.31, 2.1, 9.92], [6.3, 2.1, 13.07], [4.2, 0.0, 13.07], [4.2, 0.0, 16.04], [6.3, 2.1, 16.04], [6.3, 2.1, 19.01], [4.2, 0.0, 19.01], [4.2, 0.0, 21.99], [6.3, 2.1, 21.99], [6.28, 2.12, 25.1], [4.2, 0.01, 24.95], [4.19, 0.01, 27.93], [6.23, 2.16, 27.78], [6.31, 6.31, 7.14], [4.21, 4.21, 7.19], [4.21, 4.2, 9.96], [6.31, 6.3, 9.92], [6.3, 6.3, 13.07], [4.2, 4.2, 13.07], [4.2, 4.2, 16.04], [6.3, 6.3, 16.04], [6.3, 6.3, 19.01], [4.2, 4.2, 19.01], [4.2, 4.2, 21.99], [6.3, 6.3, 21.99], [6.3, 6.32, 25.1], [4.19, 4.23, 25.08], [4.21, 4.21, 28.08], [6.32, 6.33, 27.79], [2.99, 1.88, 50.46], [2.91, 1.85, 48.8], [1.33, 1.1, 48.5], [2.23, 3.64, 48.3], [8.09, 0.26, 46.36], [0.58, 2.81, 46.18], [7.42, 2.03, 45.88], [7.35, 1.99, 44.21], [1.46, 1.15, 43.61], [1.54, 1.19, 41.94], [8.17, 0.23, 41.65], [0.54, 2.75, 41.44], [1.36, 1.07, 39.54], [2.13, 3.6, 39.33], [0.37, 2.62, 39.04], [0.45, 2.66, 37.37], [2.97, 1.82, 36.77], [2.91, 1.79, 35.12], [1.34, 0.98, 34.8], [2.21, 3.52, 34.58], [8.1, 0.16, 32.73], [0.6, 2.72, 32.49], [7.43, 1.91, 32.23], [7.45, 1.8, 30.55], [8.03, 0.2, 50.46], [7.96, 0.16, 48.8], [6.37, 7.83, 48.5], [7.27, 1.96, 48.3], [4.73, 6.99, 46.36], [5.62, 1.13, 46.18], [4.06, 0.35, 45.88], [3.99, 0.31, 44.21], [6.51, 7.88, 43.61], [6.58, 7.92, 41.94], [4.81, 6.96, 41.65], [5.58, 1.07, 41.44], [6.41, 7.8, 39.54], [7.18, 1.92, 39.33], [5.41, 0.94, 39.04], [5.49, 0.98, 37.37], [8.02, 0.13, 36.77], [7.95, 0.1, 35.11], [6.37, 7.71, 34.81], [7.26, 1.84, 34.58], [4.72, 6.88, 32.67], [5.63, 1.01, 32.42], [4.05, 0.22, 32.18], [3.99, 0.09, 30.48], [4.67, 6.93, 50.46], [4.6, 6.89, 48.8], [3.01, 6.15, 48.5], [3.91, 0.28, 48.3], [1.37, 5.31, 46.36], [2.26, 7.85, 46.18], [0.69, 7.07, 45.88], [0.62, 7.04, 44.21], [3.14, 6.2, 43.61], [3.22, 6.24, 41.94], [1.45, 5.28, 41.65], [2.22, 7.8, 41.44], [3.05, 6.12, 39.54], [3.81, 0.24, 39.33], [2.05, 7.66, 39.04], [2.13, 7.7, 37.37], [4.66, 6.86, 36.77], [4.59, 6.83, 35.11], [3.01, 6.04, 34.8], [3.89, 0.17, 34.54], [1.35, 5.23, 32.66], [2.24, 7.75, 32.42], [0.66, 6.97, 32.22], [0.49, 6.99, 30.53], [1.31, 5.24, 50.46], [1.23, 5.21, 48.8], [8.05, 4.46, 48.5], [0.55, 7.0, 48.3], [6.41, 3.62, 46.36], [7.3, 6.17, 46.18], [5.74, 5.39, 45.88], [5.67, 5.36, 44.21], [8.19, 4.52, 43.61], [8.27, 4.56, 41.94], [6.49, 3.59, 41.65], [7.26, 6.11, 41.44], [8.09, 4.44, 39.54], [0.45, 6.96, 39.33], [7.09, 5.98, 39.04], [7.18, 6.02, 37.37], [1.29, 5.18, 36.77], [1.23, 5.14, 35.11], [8.06, 4.35, 34.8], [0.52, 6.89, 34.57], [6.43, 3.5, 32.67], [7.26, 6.06, 32.43], [5.69, 5.25, 32.23], [5.54, 5.12, 30.54], [6.35, 3.56, 50.46], [6.28, 3.53, 48.8], [4.69, 2.78, 48.5], [5.59, 5.32, 48.3], [3.05, 1.94, 46.36], [3.94, 4.49, 46.18], [2.37, 3.71, 45.88], [2.3, 3.67, 44.21], [4.83, 2.84, 43.61], [4.9, 2.88, 41.94], [3.13, 1.91, 41.65], [3.9, 4.43, 41.44], [4.73, 2.75, 39.54], [5.5, 5.28, 39.33], [3.73, 4.3, 39.04], [3.81, 4.34, 37.37], [6.34, 3.5, 36.77], [6.28, 3.46, 35.11], [4.7, 2.66, 34.79], [5.57, 5.21, 34.57], [3.07, 1.85, 32.5], [3.91, 4.38, 32.54], [2.34, 3.62, 32.17], [2.27, 3.72, 30.48]], "relaxed_positions_A": [[2.11, 2.1, 7.14], [0.01, 0.01, 7.19], [0.0, 8.4, 9.96], [2.11, 2.1, 9.92], [2.1, 2.1, 13.07], [0.0, 0.0, 13.07], [0.0, 0.0, 16.04], [2.1, 2.1, 16.04], [2.1, 2.1, 19.01], [0.0, 0.0, 19.01], [0.0, 0.0, 21.99], [2.1, 2.1, 21.99], [2.11, 2.09, 25.06], [8.4, 0.02, 25.08], [0.03, 8.35, 28.03], [2.13, 2.07, 27.76], [2.11, 6.31, 7.14], [0.01, 4.21, 7.19], [0.0, 4.2, 9.96], [2.11, 6.3, 9.92], [2.1, 6.3, 13.07], [0.0, 4.2, 13.07], [0.0, 4.2, 16.04], [2.1, 6.3, 16.04], [2.1, 6.3, 19.01], [0.0, 4.2, 19.01], [0.0, 4.2, 21.99], [2.1, 6.3, 21.99], [2.1, 6.31, 25.06], [8.42, 4.19, 25.14], [0.02, 4.18, 28.01], [2.09, 6.32, 27.77], [6.31, 2.1, 7.14], [4.21, 0.01, 7.19], [4.21, 8.4, 9.96], [6.31, 2.1, 9.92], [6.3, 2.1, 13.07], [4.2, 0.0, 13.07], [4.2, 0.0, 16.04], [6.3, 2.1, 16.04], [6.3, 2.1, 19.01], [4.2, 0.0, 19.01], [4.2, 0.0, 21.99], [6.3, 2.1, 21.99], [6.3, 2.11, 25.05], [4.22, -0.01, 24.96], [4.21, 0.01, 27.89], [6.25, 2.15, 27.73], [6.31, 6.31, 7.14], [4.21, 4.21, 7.19], [4.21, 4.2, 9.96], [6.31, 6.3, 9.92], [6.3, 6.3, 13.07], [4.2, 4.2, 13.07], [4.2, 4.2, 16.04], [6.3, 6.3, 16.04], [6.3, 6.3, 19.01], [4.2, 4.2, 19.01], [4.2, 4.2, 21.99], [6.3, 6.3, 21.99], [6.32, 6.3, 25.06], [4.19, 4.23, 25.08], [4.23, 4.19, 28.03], [6.35, 6.31, 27.75], [3.0, 1.88, 50.43], [2.92, 1.84, 48.77], [1.33, 1.1, 48.47], [2.23, 3.63, 48.27], [8.1, 0.26, 46.33], [0.58, 2.8, 46.15], [7.42, 2.02, 45.85], [7.35, 1.99, 44.18], [1.47, 1.15, 43.58], [1.55, 1.19, 41.91], [8.18, 0.23, 41.62], [0.55, 2.75, 41.41], [1.37, 1.07, 39.51], [2.14, 3.6, 39.3], [0.37, 2.62, 39.01], [0.46, 2.65, 37.34], [2.98, 1.81, 36.75], [2.9, 1.77, 35.08], [1.34, 0.97, 34.79], [2.23, 3.53, 34.59], [8.11, 0.17, 32.72], [0.59, 2.71, 32.46], [7.37, 1.89, 32.19], [7.42, 1.81, 30.51], [8.04, 0.19, 50.43], [7.96, 0.16, 48.77], [6.38, 7.82, 48.47], [7.28, 1.95, 48.27], [4.73, 6.98, 46.33], [5.63, 1.12, 46.15], [4.06, 0.34, 45.85], [3.99, 0.31, 44.18], [6.51, 7.87, 43.58], [6.59, 7.91, 41.91], [4.82, 6.95, 41.62], [5.59, 1.06, 41.41], [6.41, 7.79, 39.51], [7.18, 1.92, 39.3], [5.42, 0.93, 39.01], [5.5, 0.97, 37.34], [8.02, 0.13, 36.75], [7.94, 0.08, 35.08], [6.38, 7.7, 34.79], [7.28, 1.85, 34.59], [4.75, 6.89, 32.66], [5.62, 1.01, 32.4], [3.99, 0.22, 32.19], [3.92, 0.19, 30.49], [4.68, 6.92, 50.43], [4.6, 6.88, 48.77], [3.01, 6.14, 48.47], [3.92, 0.27, 48.27], [1.37, 5.3, 46.33], [2.26, 7.85, 46.15], [0.7, 7.07, 45.85], [0.63, 7.03, 44.18], [3.15, 6.19, 43.58], [3.23, 6.23, 41.91], [1.45, 5.27, 41.62], [2.23, 7.79, 41.41], [3.05, 6.11, 39.51], [3.82, 0.23, 39.3], [2.05, 7.66, 39.01], [2.14, 7.69, 37.34], [4.66, 6.85, 36.75], [4.58, 6.81, 35.08], [3.02, 6.02, 34.79], [3.92, 0.17, 34.56], [1.38, 5.23, 32.67], [2.24, 7.75, 32.43], [0.62, 6.95, 32.18], [0.53, 6.99, 30.49], [1.32, 5.24, 50.43], [1.24, 5.2, 48.77], [8.06, 4.46, 48.47], [0.55, 6.99, 48.27], [6.42, 3.62, 46.33], [7.31, 6.17, 46.15], [5.74, 5.39, 45.85], [5.67, 5.35, 44.18], [8.19, 4.51, 43.58], [8.27, 4.55, 41.91], [6.5, 3.59, 41.62], [7.27, 6.11, 41.41], [8.1, 4.43, 39.51], [0.46, 6.96, 39.3], [7.1, 5.98, 39.01], [7.18, 6.01, 37.34], [1.3, 5.17, 36.75], [1.22, 5.13, 35.08], [8.06, 4.34, 34.79], [0.54, 6.89, 34.58], [6.44, 3.52, 32.68], [7.28, 6.06, 32.4], [5.66, 5.24, 32.19], [5.55, 5.12, 30.51], [6.36, 3.56, 50.43], [6.28, 3.52, 48.77], [4.7, 2.78, 48.47], [5.6, 5.31, 48.27], [3.05, 1.94, 46.33], [3.94, 4.49, 46.15], [2.38, 3.7, 45.85], [2.31, 3.67, 44.18], [4.83, 2.83, 43.58], [4.91, 2.87, 41.91], [3.13, 1.91, 41.62], [3.91, 4.43, 41.41], [4.73, 2.75, 39.51], [5.5, 5.28, 39.3], [3.74, 4.3, 39.01], [3.82, 4.33, 37.34], [6.34, 3.49, 36.75], [6.26, 3.45, 35.08], [4.7, 2.66, 34.79], [5.6, 5.22, 34.58], [3.07, 1.85, 32.67], [3.92, 4.38, 32.51], [2.31, 3.59, 32.19], [2.29, 3.64, 30.5]], "largest_force_eV_per_A": 0.055}, "notes_on_the_results": {"warnings": ["Spin–orbit coupling may close or invert PbS's gap, so its edges may be out by a few tenths of an eV.", "The joined cell has next to no gap in r²SCAN, so the offsets depend on how the states there are filled.", "The comparison with measurements had no search of the whole zone, and took every spin–orbit shift from r²SCAN, so it doesn't test how the edges of PbS are found here."]}, "run_times": ["structure search with the learned potential PET-MAD and D3 (184 atoms): 439 s on 16 vCPUs (AMD EPYC).", "r²SCAN+rVV10 potentials and edges of a bulk crystal in our DFT code, 2 runs (2 to 16 atoms): 5 to 6 s each on 16 vCPUs (AMD EPYC).", "HSE06 band edges of a bulk crystal in our DFT code, 2 runs (2 to 16 atoms): 8 to 13 s each on 16 vCPUs (AMD EPYC, Intel Xeon).", "r²SCAN+rVV10 relaxation of a slab in our DFT code, 3 runs (64 to 184 atoms): 20 to 544 s each on 16 vCPUs (AMD EPYC).", "r²SCAN+rVV10 single point of a slab in our DFT code (184 atoms): 218 s on 60 vCPUs (AMD EPYC).", "r²SCAN+rVV10 single point of a slab in our DFT code, 2 runs (64 to 120 atoms): 45 to 105 s each on 16 vCPUs (AMD EPYC).", "HSE06 band edges of PbS, at listed points and over the zone, in our DFT code (2 atoms): 9 s on 16 vCPUs (AMD EPYC).", "HSE06 band edges of PbS over the zone, without and with spin–orbit coupling, each started from r²SCAN, in our DFT code (2 atoms): 54 s on 16 vCPUs (Intel Xeon).", "HSE06 band edges of MoO₃, at listed points and over the zone, in our DFT code (16 atoms): 18 s on 16 vCPUs (Intel Xeon)."]}